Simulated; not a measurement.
{"film": "amorphous In–Ga–Zn oxide (In:Ga:Zn = 5:1:3)", "defect": "an added N₂ molecule", "series": "N₂ molecules in amorphous In–Ga–Zn oxide (In:Ga:Zn = 5:1:3), from site to site", "method": "Plane-wave PAW DFT in our DFT code, at the one k-point (¼, ¼, ¼) and at the film's own fixed lattice. r²SCAN found the structures, with the middle of a smooth cutoff at 330 eV in the searches and then at 540 eV. HSE06, DD-PBE0 and HISS are single points at those structures, at 510 eV. DD-PBE0 has 1/ε∞ = 0.255 of exact exchange, by the film's calculated ε∞, and HISS is a double range-separated hybrid. An even number of electrons was relaxed without spin, and then tested for a lower magnetic state in r²SCAN, but not in the hybrids. \"HSE06, relaxed\" is no single point, but has each structure converged again in HSE06. At each charge DFT relaxed starting structures about the site. Where a first round of those gave a form of the wanted sort, with an even number of electrons, a learned potential proposed more. The lowest form of that sort was taken, which needn't be the lowest in the cell. Where hops were searched, it then settled, step by step, into any lower minimum that it reaches with its charge kept, either over less than 0.2 eV or, if that minimum is no hop away, by a way no higher than its lowest hop. The film wasn't annealed about it. Only whole, neutral N₂ was searched. The first starts lay within about 3.5 Å of the chosen O, and were followed wherever they relaxed to. No dispersion correction was added, which would lower a molecule's energy in the film. Its turning and rattling are treated as harmonic vibrations, which is crude in a wide void. A hop moves the defect by over 1.5 Å, or changes which anions are bonded to each other. It keeps its charge all the way, and in r²SCAN has a barrier back of at least 0.15 eV. Ways on which the charge leaves for a band weren't aimed at, and don't count. A hop may only cross the void that it's in, and leaving that can take several times as much, so the lowest doesn't show how mobile it is. It starts beside its cell's widest void, so the barriers to leaving that are probably higher than those between narrower places. A hop's barrier is r²SCAN's highest saddle over the start, with no zero-point energy or correction for images. Where it has several, those within 0.1 eV of that one were tested too, and some lower ones, as where its prefactor is large. Its rate adds the waiting time over any of them that lengthens the wait by a quarter or more in some method. An untested one may still be the slowest. A rate is along that one way, and counts no time in any minimum but the start. A hop's end may fall further. A single hop may be undone, so these aren't the activation energies of diffusion. Climbing-image nudged elastic bands (NEBs) ran towards the likeliest neighbouring minima. A saddle was sought at each hump, and any that converged was relaxed down both sides, until saddles, or NEBs with no hump, joined the two ends, or a few rounds had run. The lowest hops found are given, with each sort of end in turn. Rates are from harmonic transition-state theory with quantum modes and no thermal expansion, times Skodje and Truhlar's tunnelling factor for a parabolic barrier. A prefactor is one saddle's rate divided by exp(−barrier/kT), so it includes the zero-point energy, which the barrier leaves out. Every method's rate has r²SCAN's prefactor, in which any other mode within 15 cm⁻¹ of zero counts as 15. The modes are the whole cell's, at the lower cutoff. Structures and charges are r²SCAN's. A way that was still unjoined after a few rounds of NEBs was dropped, unless those put it under every joined hop, in which case more were run. In, Ga and Zn count as bonded to O, F or N within 2.65, 2.35 and 2.5 Å, and to Cl within 0.35 more. Two anions are bonded within 2.1 Å, or 2.3 with Cl. A metal's count of O leaves out an added O₂. Its bond to O is broken or made if it passes that length by 0.15 Å on both sides.", "film's_making": "The film is modelled by 6 cubic, periodic and stoichiometric cells of 168 atoms, with no surface and no hydrogen of their own. A learned potential cooled each from a melt, at 10 K/ps from 1,900 to 700 K, at no pressure. 2 more of this film's cells were dropped for beginning to crystallise. r²SCAN relaxed the cells to zero pressure, though a cube keeps a shear stress of about 1 GPa, and aged them: it put a vacancy (neutral, and +2) or a proton at each O, or a hydride beside each metal atom, relaxed, undid that and relaxed again, and kept any form that was over 0.04 eV lower with no O–O or metal–metal bond. A wider search can still find lower ones. A sputtered or ALD film isn't made so, and its structure may differ.", "known_errors": "At 14 sites of seven such defects in two compositions, r²SCAN's search was repeated with about twice the starts and paths. Two, of F and Cl in an O's place, found lower starts and hadn't ended. Of the others' 14 lowest barriers, eight stayed within 0.05 eV, and six fell, by 3 to 23%, so a lower hop is often missed. Converged again in cells four times as large, in r²SCAN at the lower cutoff, 13 barriers moved by 0.06 eV (root mean square; 4% of their mean), and one of them by about 20%. Another, which moves 26 atoms, didn't converge there. At the same structures, 94 r²SCAN barriers, none of them O₂'s, differed in VASP by 0.05 eV (root mean square; 4% of their mean), and the oxide ion's by 9%. Against the RPA at the same structures, 131 barriers of F, Cl, N₂ and the oxide ion differed by 8% in r²SCAN, 4% in HSE06, 5% in DD-PBE0 and 14% in HISS (root mean squares, over their mean of 1.3 eV). These defects' prefactors weren't tested, and nor was the harmonic approximation.", "lab_check": "We know of no measured barrier or rate that is surely this defect's, so these values are unchecked.", "cell": {"atoms": "In40 Ga8 Zn24 O96", "side_Å": 13.02, "film's_density_g/cm³": 6.31}, "site": "cell 4, site 127, an O that was chosen beside its cell's widest void", "charges": [{"charge": "0", "start": {"it_is": "an N₂ molecule", "bonds": ["N–N at 1.094 Å"], "its_anions": [{"atom": "N", "its_metals_(and_how_many_O_each_has)": "none", "Bader_charge_e": -0.03}, {"atom": "N", "its_metals_(and_how_many_O_each_has)": "Zn at 2.48 Å (4 O)", "Bader_charge_e": -0.05}]}, "search": "12 relaxations at neighbouring places, 15 NEBs and 13 saddles, some of which may be the same", "hops": [{"hop": "N₂ moves to another place", "its_move_Å": 4.95, "saddles_on_the_way": 1, "film's_change": {"furthest_move": "N by 5.41 Å", "move_over_0.5_Å": "2 N, 3 Zn and 3 O", "bonds_broken": "3 In–O and 3 Zn–O", "bonds_made": "1 In–O and 3 Zn–O"}, "saddle": {"its_unstable_mode_moves_most": "N", "bonds": ["N–N at 1.100 Å"], "its_anions": [{"atom": "N", "its_metals_(and_how_many_O_each_has)": "Zn at 2.30 Å (4 O)", "Bader_charge_e": -0.07}, {"atom": "N", "its_metals_(and_how_many_O_each_has)": "none", "Bader_charge_e": -0.06}], "atoms_within_3.5_Å_of_the_moving_N_xyz": "N 0.00 0.00 0.00; N -1.00 -0.41 -0.21; Zn 1.73 -1.51 -0.10; O 0.73 -1.71 -1.76; O -1.66 0.81 1.81; O -0.91 1.84 -1.76; O 1.35 -1.55 1.77; Zn -0.66 -0.94 2.53; In -0.28 -0.21 -2.83; In -1.85 2.24 0.23; O -1.36 -2.46 1.44; O -0.04 3.08 0.97; In -0.82 -3.09 -1.19; O 1.40 0.99 -3.03", "imaginary_wavenumber_cm⁻¹": 125}, "end": {"it_is": "an N₂ molecule", "bonds": ["N–N at 1.095 Å"], "its_anions": [{"atom": "N", "its_metals_(and_how_many_O_each_has)": "In at 2.58 Å (5 O)", "Bader_charge_e": -0.09}, {"atom": "N", "its_metals_(and_how_many_O_each_has)": "In at 2.51 Å (4 O)", "Bader_charge_e": -0.05}]}, "end_over_the_start_eV": {"r²SCAN": 0.9, "HSE06": 0.96, "DD-PBE0": 0.96, "HISS": 0.99, "HSE06, relaxed": 0.94}, "barrier_eV": {"r²SCAN": 1.85, "HSE06": 1.99, "DD-PBE0": 2.0, "HISS": 2.19, "HSE06, relaxed": 1.99}, "barrier's_range_across_methods": {"eV": 0.33, "percent_of_their_mean": 17}, "repeats": [{"method": "Exact exchange with RPA correlation in our DFT code, on r²SCAN's orbitals, with a screening cutoff of 200 eV and at the same k-point and structures. The program warns of so coarse a mesh, but in one InGaZnO₄ cell a 2×2×2 one moved a level and two barriers of vacancies or H by under 0.01 eV (about 1% of a barrier).", "barrier_eV": 2.0}], "zero-point_change_eV": -0.03, "rates": {"100 °C": {"prefactor_THz": 11.0, "log10_of_the_rate_per_second": {"r²SCAN": -12.0, "HSE06": -13.9, "DD-PBE0": -13.9, "HISS": -16.5, "HSE06, relaxed": -13.8}, "range_in_decades": 4.5}, "250 °C": {"prefactor_THz": 10.0, "log10_of_the_rate_per_second": {"r²SCAN": -4.9, "HSE06": -6.2, "DD-PBE0": -6.2, "HISS": -8.1, "HSE06, relaxed": -6.2}, "range_in_decades": 3.2}, "400 °C": {"prefactor_THz": 9.4, "log10_of_the_rate_per_second": {"r²SCAN": -0.9, "HSE06": -1.9, "DD-PBE0": -2.0, "HISS": -3.4, "HSE06, relaxed": -1.9}, "range_in_decades": 2.5}}}], "barriers_of_the_other_hops_that_were_found,_in_r²SCAN_at_the_lower_cutoff_eV": [2.8, 3.13, 3.85, 3.99, 4.0]}], "note_on_the_runs": "A run of rough relaxations has up to four, with the time of all and the steps of the longest.", "run_times": ["rough r²SCAN relaxations of a search, in our DFT code, 3 runs (170 atoms): 1,346 to 2,329 s each on 4 vCPUs (Intel Xeon).", "rough r²SCAN bands, with their saddles and descents, in our DFT code, 15 runs (170 atoms): 161 to 9,352 s each on 4 vCPUs (AMD EPYC, Intel Xeon).", "r²SCAN saddle search and single point, in our DFT code (170 atoms): 320 s on 8 vCPUs (Intel Xeon).", "single points in HSE06, DD-PBE0, HISS, with the search for lower states, in our DFT code, 2 runs (170 atoms): 43 to 63 s each on one H100.", "HSE06 saddle search and single point, in our DFT code (170 atoms): 40 s on one H100.", "r²SCAN relaxation and single point, in our DFT code (170 atoms): 262 s on 8 vCPUs (Intel Xeon).", "HSE06 relaxation and single point, in our DFT code (170 atoms): 32 s on one H100.", "the whole cell's rough r²SCAN force constants, by finite differences, in our DFT code, 2 runs (170 atoms): 226 to 234 s each on one H100.", "single point with r²SCAN, then the RPA, in our DFT code, 2 runs (170 atoms): 100 to 103 s each on one H100."]}